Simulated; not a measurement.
{"series": "Ordered monolayers: R = biphenyl-4-yl; bare Co(0001); 3.81 molecules per nm²", "what_changes": "the head", "about": "These values are gathered from the members' own records, and the series may have further members that aren't given here. A pair of members is compared in the methods that have both. The methods disagree on it if two put it in opposite orders, each by more than any stated margin, and it's otherwise too close to tell if one is within that margin. Signs are counted likewise. A percentage is null where the mean size is within the margin. Agreement between methods doesn't show that they're right.", "quantities": [{"quantity": "the energy of the equation, per molecule, in eV", "methods_and_checks": ["Plane-wave PAW DFT in VASP 6.6.1, at 0 K with no vibrations. rev-vdW-DF2 relaxed the structures, and r²SCAN+rVV10, optB88-vdW and BEEF-vdW are single points on those. These calculations missed our marks against measured monolayers, as their changes of work function are off by 69 to 87%, mostly too negative, and their energies are unchecked. A second, harder search of 55 random layers found a packing over 0.1 eV lower for 3 of them, by up to 0.3 eV (16%). It moved their changes of work function, which depend strongly on the packing, by about 0.14 eV (12%) on average, and by up to 1.6 eV."], "members": [{"member": "R–COOH → RCOO* + ½ H₂", "rev-vdW-DF2": -1.68, "r²SCAN+rVV10": -1.76, "optB88-vdW": -2.04, "BEEF-vdW": -1.35}, {"member": "R–PO(OH)₂ → RPO₃H* + ½ H₂", "rev-vdW-DF2": -2.27, "r²SCAN+rVV10": -2.42, "optB88-vdW": -2.6, "BEEF-vdW": -1.67}, {"member": "R–SH → RS* + ½ H₂", "rev-vdW-DF2": -2.36, "r²SCAN+rVV10": -2.38, "optB88-vdW": -2.56, "BEEF-vdW": -1.7}], "agreement": {"margin": 0.1, "all methods": {"on_each_member's_sign": {"agree": 3, "disagree": 0}, "on_each_pair's_order": {"agree": 2, "disagree": 0, "too_close_to_tell": 1}}, "r²SCAN+rVV10 against rev-vdW-DF2": {"on_each_member's_sign": {"agree": 3, "disagree": 0}, "on_each_pair's_order": {"agree": 2, "disagree": 0, "too_close_to_tell": 1}, "mean_difference": -0.0833, "mean_absolute_difference_as_percent_of_the_mean_size": 4.0, "mean_absolute_difference_in_changes_between_members_as_percent_of_their_mean_size": 19.1}, "optB88-vdW against rev-vdW-DF2": {"on_each_member's_sign": {"agree": 3, "disagree": 0}, "on_each_pair's_order": {"agree": 2, "disagree": 0, "too_close_to_tell": 1}, "mean_difference": -0.297, "mean_absolute_difference_as_percent_of_the_mean_size": 14.1, "mean_absolute_difference_in_changes_between_members_as_percent_of_their_mean_size": 23.5}, "BEEF-vdW against rev-vdW-DF2": {"on_each_member's_sign": {"agree": 3, "disagree": 0}, "on_each_pair's_order": {"agree": 2, "disagree": 0, "too_close_to_tell": 1}, "mean_difference": 0.53, "mean_absolute_difference_as_percent_of_the_mean_size": 25.2, "mean_absolute_difference_in_changes_between_members_as_percent_of_their_mean_size": 48.5}}}, {"quantity": "the change of work function, in eV", "methods_and_checks": ["Plane-wave PAW DFT in VASP 6.6.1, at 0 K with no vibrations. rev-vdW-DF2 relaxed the structures, and r²SCAN+rVV10, optB88-vdW and BEEF-vdW are single points on those. These calculations missed our marks against measured monolayers, as their changes of work function are off by 69 to 87%, mostly too negative, and their energies are unchecked. A second, harder search of 55 random layers found a packing over 0.1 eV lower for 3 of them, by up to 0.3 eV (16%). It moved their changes of work function, which depend strongly on the packing, by about 0.14 eV (12%) on average, and by up to 1.6 eV."], "members": [{"member": "R–COOH → RCOO* + ½ H₂", "rev-vdW-DF2": -1.59, "r²SCAN+rVV10": -1.7, "optB88-vdW": -1.55, "BEEF-vdW": -1.42}, {"member": "R–PO(OH)₂ → RPO₃H* + ½ H₂", "rev-vdW-DF2": -2.36, "r²SCAN+rVV10": -2.43, "optB88-vdW": -2.31, "BEEF-vdW": -2.16}, {"member": "R–SH → RS* + ½ H₂", "rev-vdW-DF2": -1.47, "r²SCAN+rVV10": -1.51, "optB88-vdW": -1.42, "BEEF-vdW": -1.27}], "agreement": {"margin": 0.3, "all methods": {"on_each_member's_sign": {"agree": 3, "disagree": 0}, "on_each_pair's_order": {"agree": 2, "disagree": 0, "too_close_to_tell": 1}}, "r²SCAN+rVV10 against rev-vdW-DF2": {"on_each_member's_sign": {"agree": 3, "disagree": 0}, "on_each_pair's_order": {"agree": 2, "disagree": 0, "too_close_to_tell": 1}, "mean_difference": -0.0733, "mean_absolute_difference_as_percent_of_the_mean_size": 4.1, "mean_absolute_difference_in_changes_between_members_as_percent_of_their_mean_size": 7.9}, "optB88-vdW against rev-vdW-DF2": {"on_each_member's_sign": {"agree": 3, "disagree": 0}, "on_each_pair's_order": {"agree": 2, "disagree": 0, "too_close_to_tell": 1}, "mean_difference": 0.0467, "mean_absolute_difference_as_percent_of_the_mean_size": 2.6, "mean_absolute_difference_in_changes_between_members_as_percent_of_their_mean_size": 1.1}, "BEEF-vdW against rev-vdW-DF2": {"on_each_member's_sign": {"agree": 3, "disagree": 0}, "on_each_pair's_order": {"agree": 2, "disagree": 0, "too_close_to_tell": 1}, "mean_difference": 0.19, "mean_absolute_difference_as_percent_of_the_mean_size": 10.5, "mean_absolute_difference_in_changes_between_members_as_percent_of_their_mean_size": 3.4}}}]}